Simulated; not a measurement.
{"material": "Pm-3m CoAl(110) on Pm-3m Ca₃PN(110)", "family": "metals on semiconductors and insulators", "design": {"substrate": "Ca3PN", "film": "CoAl", "fit": 1}, "method": "One abrupt interface between two stoichiometric slabs in vacuum, at 0 K, with the film strained to the substrate. Indices are on the axes of each space group's standard setting. Each crystal was relaxed beforehand in r²SCAN+rVV10 in VASP. The learned potential PET-MAD ranked its faces and endings, and with D3 chose the arrangement, and but for magnetic metals and some other magnets set the film's thinning and inner displacements and each slab's far face, which DFT holds as they are. r²SCAN+rVV10 in our DFT code (PAW, 480 eV, dipole correction) relaxed up to 6 Å on each side of the interface, and the same atoms of each slab alone, for up to three pairs of endings. The values are those of the pair with the highest work of separation less the cost of its two cuts, which is the potential's less what the bare slabs gain in DFT. Band edges are those of the unstrained bulk crystals in HSE06, plus any spin–orbit shift from r²SCAN in VASP, lined up by the atoms' potentials in each slab's middle, and followed to the interface along any field there.", "check_against_measurements": {"summary": "The barriers were compared with published measurements on 249 pairs, whatever face was measured and with a pair's two barriers related by its measured gap, and were 0.45 eV off for electrons and 0.53 for holes (root mean square), with the largest misses on wide gaps. Their differences between two substrates under one metal beat predicting none, though for electrons only narrowly without the gaps of over 5 eV, but those between two metals on one substrate didn't: they were 0.44 eV off against 0.38, though 70% of those measured at 0.2 eV or more had the right sign. The works were compared with those of 62 pairs, mostly from liquid drops on ceramics or glass and then raised by 28% (the median by which the solid metals' calculated surface energies exceed their liquids' measured surface tensions), and were 0.76 J/m² too high on average, most of all on nitrides, SiC and diamond, and their differences were worse than predicting none (1.04 against 0.54 J/m²). The dipole is unchecked. Where two metals' barriers were calculated to differ by 0.65 eV or more, the measured difference was typically a third of that, so a ranking of metals is the calculation's, and may not hold in real contacts. The 25 electron barriers that were calculated at 0.6 eV or less, with 1.5 eV or more for holes, were 0.5 eV too low on average. About a fifth of the library was added after this comparison: most of its magnets, ordered alloys and semimetals, every crystal of over 24 atoms, and those with Pr, Nd or a noble gas. Eleven electron barriers with those metals, seven of them Cr's, were then 0.77 eV off, or 0.43 without Cr on BN, which was 2.2 eV too low. Three more were stopped unfinished.", "properties": {"electron barrier": {"bar": "missed, with an error in a change of substrate of 0.63 eV, against a bar of 0.40 and 1.31 for predicting no change", "least_change_taken_as_resolved": "0.65 eV"}, "hole barrier": {"bar": "missed, with an error in a change of substrate of 0.80 eV, against a bar of 0.40 and 1.71 for predicting no change", "least_change_taken_as_resolved": "0.8 eV"}}, "failed": {"a barrier's change between two metals on one substrate": "an error of 0.44 eV, against a bar of 0.40 and 0.38 for predicting no change", "work of separation": "an error in a change of 1.04 J/m², against a bar of 0.45 and 0.54 for predicting no change"}}, "known_limit": "Against measurements of liquid metals on crystals with a gap, this method's works of separation did worse than predicting no change. They are those of ideal, clean faces, and can be many times the measured ones, above all on diamond, SiC and nitrides.", "warnings": ["Nothing tests how far the two crystals would react in time, or whether this interface could be grown. Other faces, endings or oxygen contents can give very different values."], "caution": "Some of these results are doubtful; see the notes after them.", "substrate": {"formula": "Ca3PN", "space_group": "Pm-3m", "lattice_lengths_A": [4.697, 4.697, 4.697], "face": "(110)", "cells_in_the_ending": 1, "outer_planes_before_relaxing": "Ca, CaPN at 1.7 Å (the cut goes through a plane of Ca₂, and leaves it partly filled, with Ca)", "on_the_relaxed_bare_face": "each element's outermost atom lies at a depth of 0.0 Å for Ca, 1.0 Å for N and 1.3 Å for P", "hse06_gap_eV": 1.62, "r2scan_rvv10_gap_without_spin_orbit_coupling_eV": 1.11, "spin_orbit_coupling_included": false, "bare_ionisation_energy_eV": 2.2, "bare_electron_affinity_eV": 0.58}, "film": {"formula": "CoAl", "space_group": "Pm-3m", "lattice_lengths_A": [2.817, 2.817, 2.817], "face": "(110)", "cells_in_the_ending": 1, "outer_planes_before_relaxing": "CoAl, CoAl at 2.0 Å", "on_the_relaxed_bare_face": "each element's outermost atom lies at a depth of 0.0 Å for Al and 0.3 Å for Co", "note": "The lattice lengths are the unstrained crystal's, and the bare levels the strained film's.", "bare_work_function_eV": 5.0}, "fit": "3 cells of CoAl(110) on 1 of Ca₃PN(110), with [1-11] along [001], in 31.2 Å² and 71 atoms; the film is strained by −3.7% and −3.7% in the plane and +1.5% along its normal", "values": {"electron_barrier_eV": 1.66, "hole_barrier_eV": -0.04, "work_of_separation_J_per_m2": 1.2, "shortest_distance_across_A": 2.76, "interface_dipole_eV": 2.76}, "standard_errors": {"electron_barrier_eV": 0.2, "hole_barrier_eV": 0.2, "interface_dipole_eV": 0.2}, "definitions": {"electron_barrier_eV": "The substrate's conduction edge less the Fermi level.", "hole_barrier_eV": "The Fermi level less the substrate's valence edge.", "work_of_separation_J_per_m2": "The energy to part the interface into two relaxed slabs, with the film still strained.", "shortest_distance_across_A": "The shortest distance between an atom of the substrate and one of the film.", "interface_dipole_eV": "How far joining raises the film's levels against the substrate's, from where a common vacuum level puts them.", "standard_errors": "Rough allowances for tied endings, a field in a slab, charge in r²SCAN's bands or a semimetal's gap on the k-mesh. They aren't statistical, and leave out the method's own error."}, "search": ["the learned potential PET-MAD, with D3's dispersion, relaxed 32 placings, and has a work of separation of 1.39 J/m² for this one", "Ca₃PN ends, before relaxing and in one cell of its face, in Ca, CaPN at 1.7 Å (the cut goes through a plane of Ca₂, and leaves it partly filled, with Ca)", "CoAl ends, before relaxing and in one cell of its face, in CoAl, CoAl at 2.0 Å"], "other_endings": [], "bonding": "shortest distance across 2.76 Å (Co–Ca, the film's atom first); contacts within 1.17 times their covalent radii and 0.7 Å of both atoms' shortest: Co–Ca 6.4 per nm² at 2.76–3.19 Å, Al–Ca 12.8 per nm² at 3.24–3.46 Å", "structure": {"cell_A": [[4.697, 0.0, 0.0], [0.0, 6.643, 0.0], [0.0, 0.0, 48.0]], "symbols": "Ca Ca P N Ca Ca Ca P N Ca Ca Ca P N Ca Ca Ca P N Ca Ca Ca P N Ca Ca Ca P N Ca Ca Ca P N Ca Co Al Co Al Co Al Co Al Co Al Co Al Co Al Co Al Co Al Co Al Co Al Co Al Co Al Co Al Co Al Co Al Co Al Co Al", "substrate_atoms": 35, "positions_from_the_learned_potential_A": [[2.34, 5.43, 6.53], [4.69, 3.08, 7.57], [4.69, 6.52, 7.88], [2.34, 3.47, 7.59], [2.35, 1.42, 9.05], [2.35, 4.7, 9.56], [4.7, 0.04, 10.96], [4.69, 3.27, 11.02], [2.35, 6.62, 10.95], [2.35, 4.98, 12.6], [2.35, 1.66, 12.6], [0.0, 3.32, 14.26], [0.0, 0.0, 14.26], [2.35, 3.32, 14.26], [2.35, 1.66, 15.92], [2.35, 4.98, 15.92], [0.0, 0.0, 17.58], [0.0, 3.32, 17.58], [2.35, 0.0, 17.58], [2.35, 4.98, 19.24], [2.35, 1.66, 19.24], [0.0, 3.32, 20.91], [0.0, 0.0, 20.91], [2.35, 3.32, 20.91], [2.35, 1.66, 22.57], [2.35, 4.98, 22.57], [0.0, 0.04, 24.27], [0.0, 3.31, 23.97], [2.35, 6.62, 24.21], [2.41, 4.65, 25.71], [2.33, 1.44, 26.17], [4.69, 2.83, 28.25], [4.66, 6.54, 27.23], [2.35, 3.35, 27.63], [2.26, 5.46, 28.67], [1.92, 2.07, 41.26], [1.13, 4.29, 41.47], [0.35, 3.18, 39.3], [2.7, 3.18, 39.34], [1.91, 2.07, 37.31], [1.13, 4.28, 37.33], [0.35, 3.17, 35.32], [2.7, 3.18, 35.3], [1.92, 2.07, 33.3], [1.13, 4.28, 33.31], [0.34, 3.18, 31.36], [2.68, 3.18, 31.05], [3.48, 4.28, 41.26], [2.7, 6.5, 41.47], [1.91, 5.39, 39.3], [4.26, 5.39, 39.34], [3.48, 4.28, 37.31], [2.7, 6.5, 37.33], [1.91, 5.39, 35.32], [4.26, 5.39, 35.3], [3.47, 4.28, 33.31], [2.71, 6.5, 33.31], [1.93, 5.39, 31.42], [4.29, 5.39, 31.17], [0.35, 6.5, 41.26], [4.26, 2.07, 41.47], [3.48, 0.96, 39.3], [1.13, 0.96, 39.34], [0.35, 6.5, 37.31], [4.26, 2.07, 37.33], [3.48, 0.96, 35.32], [1.13, 0.96, 35.3], [0.35, 6.5, 33.32], [4.26, 2.07, 33.29], [3.48, 0.96, 31.36], [1.13, 0.97, 31.15]], "relaxed_positions_A": [[2.34, 5.43, 6.53], [4.69, 3.08, 7.57], [4.69, 6.52, 7.88], [2.34, 3.47, 7.59], [2.35, 1.42, 9.05], [2.35, 4.7, 9.56], [4.7, 0.04, 10.96], [4.69, 3.27, 11.02], [2.35, 6.62, 10.95], [2.35, 4.98, 12.6], [2.35, 1.66, 12.6], [0.0, 3.32, 14.26], [0.0, 0.0, 14.26], [2.35, 3.32, 14.26], [2.35, 1.66, 15.92], [2.35, 4.98, 15.92], [0.0, 0.0, 17.58], [0.0, 3.32, 17.58], [2.35, 0.0, 17.58], [2.35, 4.98, 19.24], [2.35, 1.66, 19.24], [0.0, 3.32, 20.91], [0.0, 0.0, 20.91], [2.35, 3.32, 20.91], [2.35, 1.66, 22.57], [2.35, 4.98, 22.57], [0.0, 0.03, 24.26], [0.01, 3.32, 24.01], [2.35, 6.61, 24.23], [2.39, 4.68, 25.72], [2.33, 1.47, 26.16], [4.7, 2.89, 28.2], [4.65, 6.56, 27.24], [2.35, 3.38, 27.64], [2.25, 5.5, 28.67], [1.92, 2.06, 41.31], [1.14, 4.28, 41.52], [0.36, 3.17, 39.36], [2.71, 3.17, 39.39], [1.92, 2.06, 37.36], [1.14, 4.27, 37.38], [0.36, 3.16, 35.35], [2.71, 3.17, 35.33], [1.93, 2.06, 33.31], [1.13, 4.27, 33.32], [0.35, 3.16, 31.36], [2.69, 3.17, 31.0], [3.49, 4.28, 41.31], [2.71, 6.49, 41.52], [1.92, 5.38, 39.36], [4.27, 5.38, 39.39], [3.49, 4.27, 37.36], [2.71, 6.49, 37.38], [1.92, 5.38, 35.35], [4.27, 5.38, 35.33], [3.48, 4.27, 33.33], [2.71, 6.49, 33.31], [1.93, 5.37, 31.42], [4.28, 5.37, 31.19], [0.36, 6.49, 41.31], [4.27, 2.06, 41.52], [3.49, 0.95, 39.36], [1.14, 0.95, 39.39], [0.36, 6.49, 37.36], [4.27, 2.06, 37.38], [3.49, 0.95, 35.35], [1.14, 0.95, 35.32], [0.36, 6.49, 33.33], [4.27, 2.06, 33.29], [3.49, 0.96, 31.35], [1.14, 0.95, 31.16]], "largest_force_eV_per_A": 0.019}, "notes_on_the_results": {"warnings": ["Alone, the slab of Ca₃PN has states deep in its gap, as a face that isn't fully reconstructed does. Its bare levels, the dipole and the work may therefore be far from a real surface's, and so may the line-up where the crystals hardly bond.", "The Fermi level has reached r²SCAN's own valence band, whose carriers hold it back, so the barriers are less sure. The edges are read just behind the relaxed atoms.", "A negative barrier's size isn't reliable, since the edges were corrected after the charge had settled, and the k-mesh misses the band's extremum. It means that there is little or no barrier, and that the other is about the gap."]}, "run_times": ["structure search with the learned potential PET-MAD and D3 (71 atoms): 112 s on 16 vCPUs (Intel Xeon).", "r²SCAN+rVV10 potentials and edges of a bulk crystal in our DFT code (5 atoms): 4 s on 16 vCPUs (AMD EPYC).", "HSE06 band edges of a bulk crystal in our DFT code (5 atoms): 7 s on 16 vCPUs (AMD EPYC).", "r²SCAN+rVV10 relaxation of a slab in our DFT code, 3 runs (35 to 71 atoms): 82 to 322 s each on 16 vCPUs (Intel Xeon).", "r²SCAN+rVV10 single point of a slab in our DFT code, 3 runs (35 to 71 atoms): 53 to 217 s each on 16 vCPUs (Intel Xeon)."]}